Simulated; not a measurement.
{"formula": "Cs3PdH7", "space_group": "P4/mbm", "property": "orbital make-up of the electronic states", "method": {"name": "r²SCAN, with Löwdin's projections of the states", "program": "our DFT code", "known_error": "In our tests on 61 crystals, our DFT code and VASP agreed within 0.05 eV on a centre and 1 point on a share nine times in ten, but another choice of orbitals often changes a share by 10 to 60% of itself, and typically moves a centre by 0.1 eV, or by 0.3 for an early metal's d and 0.7 for a metal's p."}, "notes": ["Our DFT code projects the states on free atoms' orbitals, made orthogonal by Löwdin's method, and our own script averages over energy, so counts and shares are approximate.", "A shell's centre is the mean energy of the middle 80% of its filled states, over all its element's atoms, and its marks are the means around their 10% and 90% points. Its count includes its share of the bonds, so a formally empty shell has one too.", "Energies are from the valence-band top, and states are counted down to −12 eV, or −17 for Cs 5p. A shell may have gaps between its marks, so its centre is a mean and needn't be a level. Weight in a distant band can pull a mark far out, and the centre too.", "The shares of the highest filled and the lowest empty state are means over any states that are degenerate with them. Those within 0.3 eV can differ, since a flatter band nearby can outweigh that state.", "The rest of the states lies in shells that aren't named, such as most elements' outer s, or in no orbital, as between the atoms. Most metals' empty p shells aren't projected on, so their neighbours' counts and shares take in part of that weight.", "The empty d shell of Cs isn't projected on, so the other atoms' shares take in part of that weight.", "These states are calculated without spin–orbit coupling, which would split Cs 5p.", "The remaining notes are on the crystal's structure and ground state.", "The gap in r²SCAN is typically 20 to 30% too narrow, by our tests."], "structure": {"cell": {"a": 8.391, "c": 6.241}, "sites": [["Cs", "2a", 0, 0, 0], ["Cs", "4h", 0.1913, 0.6913, 0.5], ["Pd", "2d", 0, 0.5, 0], ["H", "2b", 0, 0, 0.5], ["H", "4g", 0.1372, 0.6372, 0], ["H", "8k", 0.4022, 0.9022, 0.1837]], "relaxed_in": "r²SCAN", "starting_structure": "a guess, made by putting other elements into another crystal's structure, and relaxing or resizing it with learned potentials"}, "values": {"filled_shells": {"Cs 5p": {"electrons_per_atom": 6.0, "centre_eV": -8.54, "lower_mark_eV": -9.0, "upper_mark_eV": -8.2}, "Pd 4d": {"electrons_per_atom": 9.0, "centre_eV": -3.66, "lower_mark_eV": -5.6, "upper_mark_eV": -2.8}, "H 1s": {"electrons_per_atom": 1.3, "centre_eV": -2.53, "lower_mark_eV": -5.6, "upper_mark_eV": -0.8}}, "shares_within_0.3_eV_of_the_valence_band_top_percent": {"H 1s": 86, "the rest": 14}, "shares_within_0.3_eV_of_the_conduction_band_bottom_percent": {"H 1s": 46, "Pd 4d": 15, "the rest": 39}, "shares_of_the_highest_filled_state_percent": {"H 1s": 92, "the rest": 8}, "shares_of_the_lowest_empty_state_percent": {"H 1s": 49, "Pd 4d": 16, "the rest": 35}}, "ground_state": {"method": "r²SCAN", "program": "our DFT code", "energy_above_hull_meV_per_atom": 3, "magnetic_order": "none"}, "notes_on_the_results": {"notes": ["The highest energy at which Cs 5p holds most of the states is −8.18 eV, and the next band begins 2.50 eV above that."]}, "run_times": {"this_property": ["Our DFT code, r²SCAN single point with density of states (22 atoms, 36 k-points, 441-point k-mesh for the density of states): 24 s on 16 vCPUs (Intel Xeon)."]}}